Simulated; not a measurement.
{"material": "P6₃mc MgTe(10-10) on Pmn2₁ Cu₂ZnSiS₄(010)", "family": "junctions of semiconductors and insulators", "design": {"substrate": "Cu2ZnSiS4", "film": "MgTe", "fit": 1}, "method": "One abrupt interface between two stoichiometric slabs in vacuum, at 0 K, with the film strained to the substrate. Indices are on the axes of each space group's standard setting. Each crystal was relaxed beforehand in r²SCAN+rVV10 in VASP. The learned potential PET-MAD ranked its faces and endings, and with D3 chose the arrangement, and but for magnetic metals and some other magnets set the film's thinning and inner displacements and each slab's far face, which DFT holds as they are. r²SCAN+rVV10 in our DFT code (PAW, 480 eV, dipole correction) relaxed up to 6 Å on each side of the interface, and the same atoms of each slab alone, for up to three pairs of endings. The values are those of the pair with the highest work of separation less the cost of its two cuts, which is the potential's less what the bare slabs gain in DFT. Band edges are those of the unstrained bulk crystals in HSE06, plus any spin–orbit shift from r²SCAN in VASP, lined up by the atoms' potentials in each slab's middle, and followed to the interface along any field there.", "check_against_measurements": {"summary": "The valence offsets were compared with published measurements on 103 pairs, whatever face was measured, and the conduction offsets on 40, many of them derived from measured gaps. They were 0.91 and 0.93 eV off (root mean square). Half of the valence offsets were within 0.38 eV, but 19 missed by over 1 eV, and the worst by 3.9 eV. Sorted afterwards, those with a face that is said to be made neutral by a partly filled plane, or with a warning of a field, did no better than predicting no change, and those with a gap of over 6 eV were about 1.2 eV off. The work and the dipole are unchecked. About a fifth of the library was added after this comparison: most of its magnets, ordered alloys and semimetals, every crystal of over 24 atoms, and those with Pr, Nd or a noble gas.", "properties": {"valence offset": {"bar": "missed, with a mean error in a change of 0.92 eV, against a bar of 0.35 and 1.76 for predicting no change", "least_change_taken_as_resolved": "0.95 eV"}, "conduction offset": {"bar": "missed, with a mean error in a change of 0.70 eV, against a bar of 0.35 and 1.42 for predicting no change", "least_change_taken_as_resolved": "0.95 eV"}}}, "warnings": ["Nothing tests how far the two crystals would react in time, or whether this interface could be grown. Other faces, endings or oxygen contents can give very different values."], "substrate": {"formula": "Cu2ZnSiS4", "space_group": "Pmn2_1", "lattice_lengths_A": [7.283, 6.384, 6.099], "face": "(010)", "cells_in_the_ending": 1, "outer_planes_before_relaxing": "Cu₂S₂, ZnSiS₂ at 1.1 Å", "on_the_relaxed_bare_face": "each element's outermost atom lies at a depth of 0.0 Å for S, 0.7 Å for Cu, 1.1 Å for Si and 1.2 Å for Zn", "hse06_gap_eV": 2.7, "r2scan_rvv10_gap_without_spin_orbit_coupling_eV": 1.81, "spin_orbit_coupling_included": true, "bare_ionisation_energy_eV": 5.8, "bare_electron_affinity_eV": 3.1}, "film": {"formula": "MgTe", "space_group": "P6_3mc", "lattice_lengths_A": [4.554, 4.554, 7.436], "face": "(10-10)", "cells_in_the_ending": 1, "outer_planes_before_relaxing": "MgTe, MgTe at 1.3 Å", "on_the_relaxed_bare_face": "each element's outermost atom lies at a depth of 0.0 Å for Te and 0.9 Å for Mg", "note": "The lattice lengths are the unstrained crystal's, and the bare levels the strained film's.", "hse06_gap_eV": 3.11, "r2scan_rvv10_gap_without_spin_orbit_coupling_eV": 3.15, "spin_orbit_coupling_included": true, "bare_ionisation_energy_eV": 6.24, "bare_electron_affinity_eV": 3.12}, "fit": "4 cells of MgTe(10-10) on 3 of Cu₂ZnSiS₄(010), with [0001] along [100], in 133.2 Å² and 224 atoms; the film is strained by +0.4% and −2.1% in the plane and +0.7% along its normal", "values": {"valence_offset_eV": 0.15, "conduction_offset_eV": 0.56, "work_of_separation_J_per_m2": 0.34, "shortest_distance_across_A": 2.64, "interface_dipole_eV": 0.58, "alignment": "between types I and II, as the two valence edges are nearly level"}, "standard_errors": {}, "definitions": {"valence_offset_eV": "The film's valence edge less the substrate's.", "conduction_offset_eV": "The film's conduction edge less the substrate's.", "work_of_separation_J_per_m2": "The energy to part the interface into two relaxed slabs, with the film still strained.", "shortest_distance_across_A": "The shortest distance between an atom of the substrate and one of the film.", "interface_dipole_eV": "How far joining raises the film's levels against the substrate's, from where a common vacuum level puts them."}, "search": ["the learned potential PET-MAD, with D3's dispersion, relaxed 32 placings, and has a work of separation of 0.38 J/m² for this one", "Cu₂ZnSiS₄ ends, before relaxing and in one cell of its face, in Cu₂S₂, ZnSiS₂ at 1.1 Å", "MgTe ends, before relaxing and in one cell of its face, in MgTe, MgTe at 1.3 Å"], "other_endings": [], "bonding": "shortest distance across 2.64 Å (Mg–S, the film's atom first); contacts within 1.17 times their covalent radii and 0.7 Å of both atoms' shortest: Mg–S 2.3 per nm² at 2.64–2.77 Å, Te–Cu 1.5 per nm² at 2.67–2.68 Å, Mg–Cu 1.5 per nm² at 2.90–3.10 Å", "structure": {"cell_A": [[0.0, 7.283, 0.0], [-18.296, 0.0, 0.0], [0.0, 0.0, 50.4]], "symbols": "S S Cu Cu S Si Zn S S Zn Si S Cu Cu S S S S Cu Cu S Si Zn S S Zn Si S Cu Cu S S S S Cu Cu S Si Zn S S Zn Si S Cu Cu S S S S Cu Cu S Si Zn S S Zn Si S Cu Cu S S S S Cu Cu S Si Zn S S Zn Si S Cu Cu S S S S Cu Cu S Si Zn S S Zn Si S Cu Cu S S S S Cu Cu S Si Zn S S Zn Si S Cu Cu S S S S Cu Cu S Si Zn S S Zn Si S Cu Cu S S S S Cu Cu S Si Zn S S Zn Si S Cu Cu S S Mg Te Mg Te Mg Te Mg Te Mg Te Mg Te Mg Te Mg Te Mg Te Mg Te Mg Te Mg Te Mg Te Mg Te Mg Te Mg Te Mg Te Mg Te Mg Te Mg Te Mg Te Mg Te Mg Te Mg Te Mg Te Mg Te Mg Te Mg Te Mg Te Mg Te Mg Te Mg Te Mg Te Mg Te Mg Te Mg Te Mg Te Mg Te Mg Te Mg Te", "substrate_atoms": 144, "positions_from_the_learned_potential_A": [[-11.49, 1.73, 6.72], [-11.48, 5.56, 6.72], [-9.41, 1.82, 7.41], [-9.41, 5.46, 7.41], [-8.18, 7.28, 7.74], [-12.12, 0.0, 7.8], [-12.06, 3.65, 7.94], [-8.34, 3.64, 8.08], [-11.44, 0.0, 9.85], [-9.1, 0.0, 9.9], [-9.1, 3.64, 10.08], [-11.24, 3.64, 10.12], [-6.1, 1.79, 11.04], [-6.1, 5.5, 11.04], [-8.37, 1.9, 11.1], [-8.37, 5.39, 11.1], [-11.43, 1.73, 13.2], [-11.43, 5.55, 13.2], [-9.17, 1.84, 13.24], [-9.17, 5.44, 13.24], [-8.19, 0.0, 14.18], [-12.15, 0.0, 14.24], [-12.16, 3.64, 14.36], [-8.4, 3.64, 14.41], [-11.44, 0.0, 16.26], [-9.11, 0.0, 16.31], [-9.1, 3.64, 16.43], [-11.24, 3.64, 16.49], [-6.12, 1.8, 17.43], [-6.12, 5.48, 17.43], [-8.38, 1.91, 17.47], [-8.38, 5.37, 17.47], [-11.44, 1.77, 19.59], [-11.42, 5.56, 19.58], [-9.17, 1.82, 19.61], [-9.16, 5.48, 19.62], [-8.19, 0.02, 20.6], [-12.14, 0.01, 20.6], [-12.17, 3.68, 20.8], [-8.41, 3.65, 20.75], [-11.39, 0.05, 22.6], [-9.04, 7.27, 22.77], [-9.1, 3.75, 22.77], [-11.26, 3.88, 22.98], [-6.3, 1.86, 23.32], [-6.26, 5.47, 23.37], [-8.43, 2.01, 23.87], [-8.38, 5.37, 23.92], [-5.39, 1.73, 6.72], [-5.38, 5.56, 6.72], [-3.31, 1.82, 7.41], [-3.31, 5.46, 7.41], [-2.08, 7.28, 7.74], [-6.02, 0.0, 7.8], [-5.96, 3.65, 7.94], [-2.25, 3.64, 8.08], [-5.34, 0.0, 9.85], [-3.0, 0.0, 9.9], [-3.0, 3.64, 10.08], [-5.14, 3.64, 10.12], [-0.01, 1.79, 11.04], [-0.01, 5.5, 11.04], [-2.27, 1.9, 11.1], [-2.27, 5.39, 11.1], [-5.33, 1.73, 13.2], [-5.33, 5.55, 13.2], [-3.07, 1.84, 13.24], [-3.07, 5.44, 13.24], [-2.1, 0.0, 14.18], [-6.05, 0.0, 14.24], [-6.06, 3.64, 14.36], [-2.3, 3.64, 14.41], [-5.35, 0.0, 16.26], [-3.01, 0.0, 16.31], [-3.0, 3.64, 16.43], [-5.14, 3.64, 16.49], [-0.02, 1.8, 17.43], [-0.02, 5.48, 17.43], [-2.28, 1.91, 17.47], [-2.28, 5.37, 17.47], [-5.33, 1.75, 19.59], [-5.33, 5.55, 19.59], [-3.07, 1.8, 19.61], [-3.06, 5.45, 19.63], [-2.09, 7.28, 20.59], [-6.04, 0.01, 20.61], [-6.07, 3.65, 20.79], [-2.28, 3.61, 20.74], [-5.27, 0.02, 22.62], [-2.91, 7.27, 22.77], [-2.9, 3.67, 22.78], [-5.06, 3.66, 22.94], [-18.27, 1.54, 23.99], [-0.07, 5.36, 23.38], [-2.25, 1.96, 23.92], [-2.21, 5.34, 23.87], [-17.58, 1.73, 6.72], [-17.58, 5.56, 6.72], [-15.51, 1.82, 7.41], [-15.51, 5.46, 7.41], [-14.28, 7.28, 7.74], [-18.22, 0.0, 7.8], [-18.16, 3.65, 7.94], [-14.44, 3.64, 8.08], [-17.54, 0.0, 9.85], [-15.2, 0.0, 9.9], [-15.2, 3.64, 10.08], [-17.34, 3.64, 10.12], [-12.2, 1.79, 11.04], [-12.2, 5.5, 11.04], [-14.47, 1.9, 11.1], [-14.47, 5.39, 11.1], [-17.52, 1.73, 13.2], [-17.52, 5.55, 13.2], [-15.26, 1.84, 13.24], [-15.26, 5.44, 13.24], [-14.29, 0.0, 14.18], [-18.25, 0.0, 14.24], [-18.26, 3.64, 14.36], [-14.49, 3.64, 14.41], [-17.54, 0.0, 16.26], [-15.21, 0.0, 16.31], [-15.2, 3.64, 16.43], [-17.34, 3.64, 16.49], [-12.22, 1.8, 17.43], [-12.22, 5.48, 17.43], [-14.48, 1.91, 17.47], [-14.48, 5.37, 17.47], [-17.52, 1.73, 19.56], [-17.53, 5.5, 19.58], [-15.26, 1.81, 19.62], [-15.26, 5.45, 19.62], [-14.27, 7.28, 20.58], [-18.25, 7.26, 20.56], [-18.24, 3.6, 20.8], [-14.52, 3.63, 20.79], [-17.47, 7.22, 22.53], [-15.12, 7.2, 22.72], [-15.2, 3.62, 22.81], [-17.35, 3.43, 22.99], [-12.31, 1.97, 23.24], [-12.4, 5.75, 23.89], [-14.43, 1.91, 23.88], [-14.61, 5.3, 23.94], [-6.04, 5.8, 42.8], [-6.04, 3.3, 43.68], [-3.76, 2.69, 42.24], [-3.75, 7.14, 42.07], [-3.76, 6.27, 39.41], [-3.75, 3.5, 39.51], [-1.47, 2.67, 38.15], [-1.47, 7.18, 38.15], [-6.04, 6.31, 35.5], [-6.04, 3.54, 35.5], [-3.75, 2.67, 34.17], [-3.75, 7.18, 34.17], [-3.75, 6.31, 31.53], [-3.75, 3.54, 31.53], [-1.48, 2.68, 30.22], [-1.45, 7.2, 30.23], [-6.01, 6.28, 27.84], [-5.95, 3.54, 27.42], [-3.6, 2.44, 26.24], [-3.92, 7.09, 26.35], [-10.61, 5.8, 42.8], [-10.62, 3.3, 43.68], [-8.33, 2.69, 42.24], [-8.33, 7.14, 42.07], [-8.33, 6.27, 39.41], [-8.33, 3.5, 39.51], [-6.04, 2.67, 38.15], [-6.04, 7.18, 38.15], [-10.62, 6.31, 35.5], [-10.62, 3.54, 35.5], [-8.33, 2.67, 34.17], [-8.33, 7.18, 34.17], [-8.33, 6.31, 31.53], [-8.33, 3.54, 31.53], [-6.04, 2.72, 30.1], [-6.03, 7.26, 30.41], [-10.54, 6.25, 27.77], [-10.76, 3.5, 27.43], [-8.36, 2.51, 26.43], [-8.27, 7.16, 26.73], [-15.19, 5.8, 42.8], [-15.19, 3.3, 43.68], [-12.9, 2.69, 42.24], [-12.9, 7.14, 42.07], [-12.9, 6.27, 39.41], [-12.9, 3.5, 39.51], [-10.62, 2.67, 38.15], [-10.62, 7.18, 38.15], [-15.19, 6.31, 35.5], [-15.19, 3.54, 35.5], [-12.9, 2.67, 34.17], [-12.9, 7.18, 34.17], [-12.9, 6.31, 31.53], [-12.9, 3.54, 31.53], [-10.62, 2.7, 30.12], [-10.64, 7.23, 30.35], [-15.15, 6.42, 27.38], [-15.18, 3.61, 27.57], [-13.07, 2.43, 26.18], [-12.68, 7.02, 26.25], [-1.47, 5.8, 42.8], [-1.47, 3.3, 43.68], [-17.48, 2.69, 42.24], [-17.47, 7.14, 42.07], [-17.48, 6.27, 39.41], [-17.48, 3.5, 39.51], [-15.19, 2.67, 38.15], [-15.19, 7.18, 38.15], [-1.47, 6.31, 35.5], [-1.47, 3.54, 35.5], [-17.48, 2.67, 34.17], [-17.48, 7.18, 34.17], [-17.48, 6.31, 31.53], [-17.48, 3.54, 31.53], [-15.18, 2.65, 30.21], [-15.2, 7.16, 30.12], [-1.56, 6.47, 27.53], [-1.51, 3.66, 27.62], [-17.52, 2.6, 26.61], [-17.57, 7.22, 26.05]], "relaxed_positions_A": [[-11.49, 1.73, 6.72], [-11.48, 5.56, 6.72], [-9.41, 1.82, 7.41], [-9.41, 5.46, 7.41], [-8.18, 7.28, 7.74], [-12.12, 0.0, 7.8], [-12.06, 3.65, 7.94], [-8.34, 3.64, 8.08], [-11.44, 0.0, 9.85], [-9.1, 0.0, 9.9], [-9.1, 3.64, 10.08], [-11.24, 3.64, 10.12], [-6.1, 1.79, 11.04], [-6.1, 5.5, 11.04], [-8.37, 1.9, 11.1], [-8.37, 5.39, 11.1], [-11.43, 1.73, 13.2], [-11.43, 5.55, 13.2], [-9.17, 1.84, 13.24], [-9.17, 5.44, 13.24], [-8.19, 0.0, 14.18], [-12.15, 0.0, 14.24], [-12.16, 3.64, 14.36], [-8.4, 3.64, 14.41], [-11.44, 0.0, 16.26], [-9.11, 0.0, 16.31], [-9.1, 3.64, 16.43], [-11.24, 3.64, 16.49], [-6.12, 1.8, 17.43], [-6.12, 5.48, 17.43], [-8.38, 1.91, 17.47], [-8.38, 5.37, 17.47], [-11.43, 1.78, 19.59], [-11.42, 5.56, 19.58], [-9.17, 1.82, 19.62], [-9.16, 5.48, 19.63], [-8.19, 0.02, 20.62], [-12.13, 0.02, 20.6], [-12.18, 3.68, 20.81], [-8.41, 3.65, 20.75], [-11.4, 0.04, 22.61], [-9.05, 7.27, 22.8], [-9.09, 3.74, 22.77], [-11.26, 3.88, 22.97], [-6.28, 1.86, 23.36], [-6.24, 5.47, 23.44], [-8.42, 2.01, 23.87], [-8.38, 5.36, 23.92], [-5.39, 1.73, 6.72], [-5.38, 5.56, 6.72], [-3.31, 1.82, 7.41], [-3.31, 5.46, 7.41], [-2.08, 7.28, 7.74], [-6.02, 0.0, 7.8], [-5.96, 3.65, 7.94], [-2.25, 3.64, 8.08], [-5.34, 0.0, 9.85], [-3.0, 0.0, 9.9], [-3.0, 3.64, 10.08], [-5.14, 3.64, 10.12], [-0.01, 1.79, 11.04], [-0.01, 5.5, 11.04], [-2.27, 1.9, 11.1], [-2.27, 5.39, 11.1], [-5.33, 1.73, 13.2], [-5.33, 5.55, 13.2], [-3.07, 1.84, 13.24], [-3.07, 5.44, 13.24], [-2.1, 0.0, 14.18], [-6.05, 0.0, 14.24], [-6.06, 3.64, 14.36], [-2.3, 3.64, 14.41], [-5.35, 0.0, 16.26], [-3.01, 0.0, 16.31], [-3.0, 3.64, 16.43], [-5.14, 3.64, 16.49], [-0.02, 1.8, 17.43], [-0.02, 5.48, 17.43], [-2.28, 1.91, 17.47], [-2.28, 5.37, 17.47], [-5.33, 1.75, 19.58], [-5.32, 5.55, 19.59], [-3.07, 1.79, 19.62], [-3.06, 5.46, 19.64], [-2.09, 7.28, 20.6], [-6.04, 0.01, 20.62], [-6.06, 3.65, 20.8], [-2.28, 3.61, 20.74], [-5.28, 0.02, 22.63], [-2.92, 7.28, 22.81], [-2.88, 3.66, 22.78], [-5.06, 3.66, 22.94], [-18.26, 1.54, 24.02], [-0.04, 5.36, 23.39], [-2.24, 1.97, 23.93], [-2.19, 5.33, 23.86], [-17.58, 1.73, 6.72], [-17.58, 5.56, 6.72], [-15.51, 1.82, 7.41], [-15.51, 5.46, 7.41], [-14.28, 7.28, 7.74], [-18.22, 0.0, 7.8], [-18.16, 3.65, 7.94], [-14.44, 3.64, 8.08], [-17.54, 0.0, 9.85], [-15.2, 0.0, 9.9], [-15.2, 3.64, 10.08], [-17.34, 3.64, 10.12], [-12.2, 1.79, 11.04], [-12.2, 5.5, 11.04], [-14.47, 1.9, 11.1], [-14.47, 5.39, 11.1], [-17.52, 1.73, 13.2], [-17.52, 5.55, 13.2], [-15.26, 1.84, 13.24], [-15.26, 5.44, 13.24], [-14.29, 0.0, 14.18], [-18.25, 0.0, 14.24], [-18.26, 3.64, 14.36], [-14.49, 3.64, 14.41], [-17.54, 0.0, 16.26], [-15.21, 0.0, 16.31], [-15.2, 3.64, 16.43], [-17.34, 3.64, 16.49], [-12.22, 1.8, 17.43], [-12.22, 5.48, 17.43], [-14.48, 1.91, 17.47], [-14.48, 5.37, 17.47], [-17.52, 1.72, 19.56], [-17.53, 5.49, 19.57], [-15.26, 1.81, 19.62], [-15.26, 5.45, 19.63], [-14.28, 7.27, 20.57], [-18.24, 7.26, 20.56], [-18.25, 3.6, 20.81], [-14.52, 3.63, 20.78], [-17.47, 7.23, 22.54], [-15.13, 7.2, 22.73], [-15.2, 3.61, 22.82], [-17.35, 3.42, 22.99], [-12.29, 1.97, 23.25], [-12.38, 5.73, 23.94], [-14.43, 1.9, 23.87], [-14.59, 5.29, 23.93], [-6.05, 5.8, 42.82], [-6.05, 3.31, 43.71], [-3.76, 2.7, 42.27], [-3.76, 7.14, 42.1], [-3.76, 6.28, 39.44], [-3.76, 3.51, 39.54], [-1.48, 2.68, 38.17], [-1.48, 7.19, 38.17], [-6.05, 6.32, 35.53], [-6.05, 3.55, 35.53], [-3.76, 2.68, 34.2], [-3.76, 7.19, 34.2], [-3.76, 6.32, 31.56], [-3.76, 3.55, 31.56], [-1.49, 2.69, 30.25], [-1.46, 7.2, 30.22], [-6.01, 6.29, 27.84], [-5.96, 3.53, 27.43], [-3.61, 2.46, 26.28], [-3.95, 7.08, 26.29], [-10.62, 5.8, 42.82], [-10.62, 3.31, 43.71], [-8.34, 2.7, 42.27], [-8.33, 7.14, 42.1], [-8.34, 6.28, 39.44], [-8.34, 3.51, 39.54], [-6.05, 2.68, 38.17], [-6.05, 7.19, 38.17], [-10.62, 6.32, 35.53], [-10.62, 3.55, 35.53], [-8.34, 2.68, 34.2], [-8.34, 7.19, 34.2], [-8.34, 6.32, 31.56], [-8.34, 3.55, 31.56], [-6.04, 2.73, 30.14], [-6.03, 7.25, 30.41], [-10.55, 6.26, 27.79], [-10.76, 3.5, 27.44], [-8.36, 2.53, 26.46], [-8.28, 7.16, 26.72], [-15.2, 5.8, 42.82], [-15.2, 3.31, 43.71], [-12.91, 2.7, 42.27], [-12.91, 7.14, 42.1], [-12.91, 6.28, 39.44], [-12.91, 3.51, 39.54], [-10.62, 2.68, 38.17], [-10.62, 7.19, 38.17], [-15.2, 6.32, 35.53], [-15.2, 3.55, 35.53], [-12.91, 2.68, 34.2], [-12.91, 7.19, 34.2], [-12.91, 6.32, 31.56], [-12.91, 3.55, 31.56], [-10.63, 2.71, 30.16], [-10.64, 7.23, 30.36], [-15.16, 6.43, 27.4], [-15.19, 3.61, 27.58], [-13.07, 2.46, 26.21], [-12.68, 7.03, 26.24], [-1.47, 5.8, 42.82], [-1.48, 3.31, 43.71], [-17.48, 2.7, 42.27], [-17.48, 7.14, 42.1], [-17.49, 6.28, 39.44], [-17.48, 3.51, 39.54], [-15.2, 2.68, 38.17], [-15.2, 7.19, 38.17], [-1.48, 6.32, 35.53], [-1.48, 3.55, 35.53], [-17.48, 2.68, 34.2], [-17.48, 7.19, 34.2], [-17.48, 6.32, 31.56], [-17.48, 3.55, 31.56], [-15.19, 2.66, 30.25], [-15.21, 7.17, 30.12], [-1.6, 6.48, 27.53], [-1.51, 3.66, 27.62], [-17.52, 2.59, 26.62], [-17.59, 7.2, 26.04]], "largest_force_eV_per_A": 0.047}, "run_times": ["structure search with the learned potential PET-MAD and D3 (224 atoms): 369 s on 16 vCPUs (AMD EPYC).", "r²SCAN+rVV10 potentials and edges of a bulk crystal in our DFT code, 2 runs (4 to 16 atoms): 13 to 27 s each on 16 vCPUs (AMD EPYC).", "HSE06 band edges of a bulk crystal in our DFT code, 2 runs (4 to 16 atoms): 11 to 15 s each on 16 vCPUs (AMD EPYC).", "r²SCAN+rVV10 relaxation of a slab in our DFT code, 3 runs (80 to 224 atoms): 38 to 456 s each on 16 vCPUs (AMD EPYC).", "r²SCAN+rVV10 single point of a slab in our DFT code, 3 runs (80 to 224 atoms): 64 to 538 s each on 16 vCPUs (AMD EPYC)."]}